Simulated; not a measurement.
{"property": "segregation of a dopant, solute or vacancy to a planar fault", "host": "GaSb", "host_structure": "zinc-blende", "fault": "intrinsic stacking fault on (1 1 1)", "guest": "a vacancy of Sb, at a charge of +1", "series": ["Guests on sites of Sb at the intrinsic stacking fault on (1 1 1) in zinc-blende GaSb"], "definition": "A segregation energy is that of the cell with the guest at a site, less that with it at the reference, 13.7 Å from the fault's middle. A negative one means that the fault binds the guest. The cell has a uniform background of opposite charge, and no free carriers. The record is for this charge alone, which needn't be the stable one. The fault is polar: in r²SCAN an electron's potential energy steps by −0.018 eV across it, as the height rises towards the cation face. So a positive guest lies 0.018 eV higher anywhere above the fault, until free carriers screen the step. Its energies are shifted to count from the crystal on the other side, with the repeated cell's own field taken out. Every method takes r²SCAN's step, so they agree more than they otherwise would.", "method": "r²SCAN, with plane waves and PAW, in a fixed periodic cell of 192 sites, in which the faults lie 28 Å apart and the guest 15.0 Å from its images. The learned potential PET-MAD, which knows no charge, relaxed 15 starts, with the guest or its neighbours pushed off each site. r²SCAN relaxed every atom, from each ideal site and from a form off it, shaken and without symmetry. The plane waves faded out smoothly about a cutoff of 360 eV, with Gaussian smearing of 0.01 eV, and energies are taken to zero width. The k-mesh was 2×2×1, shifted off Γ. The DFT code's search for lower electronic states ran on each final structure, and included magnetic ones. HSE06 and PBEsol repeated the main sites as single points on r²SCAN's structures, at 300 and 300 eV. The structures were scaled by 0.997 for PBEsol, which brings the pure host to that functional's own volume. There is no spin–orbit coupling, and no vibration or temperature. Neighbours are listed out to 3.24 Å, or to 1.22 times the nearest one's distance if that is more.", "known_errors": "No segregation energy has been checked against a measurement. Wider or longer cells moved ten guests' energies by 0.003 eV (3%) on average, and at most by 0.019. A search with about three times the starts, and harder shakes, changed one of 32 cases drawn at random by over 0.01 eV: an interstitial H, by 0.08. None of those guests had a lone pair.", "segregation_energy_on_the_site_nearest_the_fault's_middle_eV": {"r2SCAN": -0.067, "HSE06": -0.052, "PBEsol": -0.075}, "agreement": "The methods agree on the sign. They span 0.023, or 36% of their mean size.", "sites": [{"height_ang": -0.45, "segregation_energy_eV": {"r2SCAN": -0.067, "HSE06": -0.052, "PBEsol": -0.075}, "r2SCAN": {"without_the_guest": {"stacking": "hexagonal", "neighbours_ang": "3 Ga at 2.658, 1 Ga at 2.670", "bader_charge_e": -0.39}, "neighbours_ang": "1 Ga at 2.122, 1 Ga at 2.130, 1 Ga at 3.080, 1 Ga at 3.106", "gap_on_a_mesh_that_misses_the_band_edges_eV": 0.58}}, {"height_ang": 3.12, "segregation_energy_eV": {"r2SCAN": -0.022, "HSE06": -0.022, "PBEsol": -0.037}, "r2SCAN": {"without_the_guest": {"stacking": "hexagonal", "neighbours_ang": "3 Ga at 2.656, 1 Ga at 2.669", "bader_charge_e": -0.38}, "neighbours_ang": "1 Ga at 2.057, 1 Ga at 2.102, 2 Ga at 3.123", "gap_on_a_mesh_that_misses_the_band_edges_eV": 0.56}}, {"height_ang": -4.0, "segregation_energy_eV": {"r2SCAN": -0.014}, "r2SCAN": {"without_the_guest": {"stacking": "cubic", "neighbours_ang": "4 Ga at 2.656", "bader_charge_e": -0.38}, "neighbours_ang": "1 Ga at 2.114, 1 Ga at 2.119, 1 Ga at 3.084, 1 Ga at 3.096", "gap_on_a_mesh_that_misses_the_band_edges_eV": 0.56}}, {"height_ang": -11.08, "segregation_energy_eV": {"r2SCAN": 0.001}, "r2SCAN": {"without_the_guest": {"stacking": "cubic", "neighbours_ang": "4 Ga at 2.655", "bader_charge_e": -0.38}, "neighbours_ang": "1 Ga at 2.059, 1 Ga at 2.105, 1 Ga at 3.123, 1 Ga at 3.131", "gap_on_a_mesh_that_misses_the_band_edges_eV": 0.54}}, {"height_ang": 13.74, "role": "the reference", "stands_at_eV": 0.018, "r2SCAN": {"without_the_guest": {"stacking": "cubic", "neighbours_ang": "4 Ga at 2.655", "bader_charge_e": -0.38}, "neighbours_ang": "1 Ga at 2.057, 1 Ga at 2.110, 1 Ga at 3.123, 1 Ga at 3.129", "gap_on_a_mesh_that_misses_the_band_edges_eV": 0.53}}], "clean_fault_r2SCAN": {"energy_mJ_per_m2": 48.8, "expansion_along_the_normal_ang": 0.031, "volume_for_each_site_ang3": 28.86}, "perfect_crystal_r2SCAN": {"space_group": "F-43m (216)", "unstrained_cell_to_which_the_indices_refer": {"a_ang": 6.132, "b_ang": 6.132, "c_ang": 6.132, "alpha": 90.0, "beta": 90.0, "gamma": 90.0}, "bulk_modulus_at_fixed_shape_and_sites_GPa": 54, "unstrained_gap_eV": 0.42}, "structures_r2SCAN": {"about": "The atoms are those nearest the guest, in Å from it, with z along the fault's normal.", "cell_ang": [[13.009, -7.511, 0.0], [0.0, 15.021, 0.0], [0.0, 0.0, 28.356]], "at_a_height_of_-0.45_ang": ["Ga -1.547 1.184 0.841", "Ga 1.553 1.188 0.844", "Ga -0.002 -2.894 1.055", "Ga -0.001 0.038 -3.106", "Sb -4.061 0.075 0.048", "Sb 4.063 0.074 0.048", "Sb -2.115 3.718 0.016", "Sb 2.116 3.720 0.016", "Sb -2.122 1.252 3.505", "Sb 2.122 1.251 3.507", "Sb -0.001 -2.545 -3.541", "Sb 2.231 -3.751 -0.013", "Sb -2.233 -3.754 -0.013", "Sb 2.229 1.304 -3.569", "Sb 0.000 -2.483 3.640", "Sb -2.232 1.304 -3.568", "Ga 0.000 0.066 4.533"], "at_the_reference": ["Ga 1.756 -1.011 0.356", "Ga 0.297 -0.173 -2.082", "Ga -0.004 2.947 1.033", "Ga -2.560 -1.472 1.034", "Sb 2.041 -1.178 3.213", "Sb -1.933 1.115 -3.322", "Sb 2.134 -3.677 -0.046", "Sb 4.253 -0.008 -0.046", "Sb 2.181 1.192 -3.480", "Sb 0.056 -2.488 -3.479", "Sb 2.223 3.781 -0.038", "Sb -2.164 -3.815 -0.038", "Sb -0.022 2.509 3.601", "Sb -2.185 -1.236 3.601", "Sb -2.232 3.789 -0.029", "Sb -4.400 0.038 -0.029"]}, "run_times": ["r²SCAN relaxation of the perfect crystal, in the DFT code (2 atoms): 9 s on 8 vCPUs (AMD EPYC).", "r²SCAN relaxation of a fault, with single points of it and of the perfect crystal, in the DFT code, 2 runs (16 to 28 atoms): 70 to 165 s each on 16 vCPUs (AMD EPYC).", "a search of a guest's sites and forms on the learned potential PET-MAD (192 atoms): 63 s on 16 vCPUs (Intel Xeon).", "r²SCAN runs of the wide cell without a guest, in the DFT code, 2 runs (192 atoms): 93 to 234 s each on 16 vCPUs (AMD EPYC, Intel Xeon).", "r²SCAN relaxation and single point of a guest at one site, in the DFT code, 10 runs (191 atoms): 640 to 2,982 s each on 16 vCPUs (AMD EPYC, Intel Xeon, Intel Xeon 6975P-C, Intel Xeon Platinum 8259CL).", "HSE06 single points on r²SCAN's structures, in the DFT code (191 atoms): 73 s on one H100.", "PBEsol search for the perfect crystal's volume, in the DFT code (2 atoms): 5 s on 8 vCPUs (AMD EPYC).", "PBEsol single points on r²SCAN's structures, in the DFT code, 3 runs (191 atoms): 181 to 404 s each on 16 vCPUs (AMD EPYC, Intel Xeon)."]}